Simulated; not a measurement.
{"formula": "Fr6I5Br", "space_group": "C2/m", "property": "orbital make-up of the electronic states", "method": {"name": "r²SCAN+rVV10, with Löwdin's projections of the states", "program": "our DFT code", "known_error": "In our tests on 61 crystals, our DFT code and VASP agreed within 0.05 eV on a centre and 1 point on a share nine times in ten, but another choice of orbitals often changes a share by 10 to 60% of itself, and typically moves a centre by 0.1 eV, or by 0.3 for an early metal's d and 0.7 for a metal's p."}, "notes": ["Our DFT code projects the states on free atoms' orbitals, made orthogonal by Löwdin's method, and our own script averages over energy, so counts and shares are approximate.", "A shell's centre is the mean energy of the middle 80% of its filled states, over all its element's atoms, and its marks are the means around their 10% and 90% points. Its count includes its share of the bonds, so a formally empty shell has one too.", "Energies are from the valence-band top, and states are counted down to −17 eV. A shell may have gaps between its marks, so its centre is a mean and needn't be a level. Weight in a distant band can pull a mark far out, and the centre too.", "The shares of the highest filled and the lowest empty state are means over any states that are degenerate with them. Those within 0.3 eV can differ, since a flatter band nearby can outweigh that state.", "These states are calculated without spin–orbit coupling, which would split Br 4p and I 5p.", "The remaining notes are on the crystal's structure and ground state.", "Nearly all the compounds of Fr from which the hull is built are copies of like elements' compounds, so a missing competing phase is likelier than usual.", "The gap of a halide in r²SCAN+rVV10 is typically 25 to 35% too narrow, by our tests.", "With spin–orbit coupling a gap in r²SCAN+rVV10 is usually too narrow, so it needn't be nearer the real one than the gap without."], "caution": "Some of these results are doubtful; see the notes after them.", "values": {"filled_shells": {"I 5p": {"electrons_per_atom": 5.7, "centre_eV": -0.28, "lower_mark_eV": -0.6, "upper_mark_eV": -0.1}, "Br 4p": {"electrons_per_atom": 5.8, "centre_eV": -0.73, "lower_mark_eV": -0.9, "upper_mark_eV": -0.4}}, "shares_within_0.3_eV_of_the_valence_band_top_percent": {"I 5p": 94, "Br 4p": 2, "the rest": 4}, "shares_within_0.3_eV_of_the_conduction_band_bottom_percent": {"I 5p": 2, "the rest": 98}, "shares_of_the_highest_filled_state_percent": {"I 5p": 97, "the rest": 3}, "shares_of_the_lowest_empty_state_percent": {"the rest": 100}}, "structure": {"cell": {"a": 9.486, "b": 16.432, "c": 9.483, "beta": 109.53}, "sites": [["Fr", "4i", 0.2613, 0, 0.7469], ["Fr", "8j", 0.2412, 0.339, 0.7422], ["I", "2a", 0, 0, 0], ["I", "4g", 0, 0.3278, 0], ["I", "4h", 0, 0.1651, 0.5], ["Br", "2d", 0, 0.5, 0.5]], "relaxed_in": "r²SCAN+rVV10", "starting_structure": "a guess, made by putting other elements into another crystal's structure, with its cell estimated from like compounds, by learned potentials and a fit to DFT's volumes"}, "ground_state": {"method": "r²SCAN+rVV10", "program": "our DFT code", "energy_above_hull_meV_per_atom": 60, "magnetic_order": "none"}, "notes_on_the_results": {"notes": ["The rest of the states lies in shells that aren't named, such as most elements' outer s, or in no orbital, as between the atoms. At the conduction-band bottom it is so large that the named shells are a poor description. Most metals' empty p shells aren't projected on, so their neighbours' counts and shares take in part of that weight."]}, "run_times": {"this_property": ["Our DFT code, r²SCAN+rVV10 single point with density of states (12 atoms, 48 k-points, 7×7×7 k-mesh for the density of states): 66 s on 16 vCPUs (AMD EPYC)."]}}